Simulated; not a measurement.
{"property": "how strain changes a point defect's energies", "host": "polar orthorhombic HfO2", "formula": "HfO2", "defect": "Si on a site of Hf paired with a vacancy of O", "symbol": "Si_Hf–v_O", "method": "Plane-wave PAW DFT, in a supercell of 144 sites with one k-point away from Γ, Gaussian smearing of 0.01 eV and no symmetry, at 0 K and without vibrations, dispersion or spin–orbit coupling. Each charge starts from its own lowest site, structure and spin, which a search of many sites, rebonded shapes and random moves had found in r²SCAN and HSE06, without strain and with an older build. HSE06 relaxed the atoms to 0.005 eV/Å without strain, and to 0.01 at each strain of the series. DD-r²SCAN and r²SCAN each moved the atoms again, without strain. Each method has its own lattice and elastic constants, and its cutoff's middle is 510 eV in HSE06, 570 eV in DD-r²SCAN and 570 eV in r²SCAN. DD-r²SCAN is a dielectric-dependent global hybrid on r²SCAN, whose 21.2% of exact exchange is the inverse of r²SCAN's optical permittivity. Each relaxed cell was searched for lower electronic states, with an open shell's net spin held. A strained one starts from the unstrained structure and magnetic order, so another form may come lower under strain. Dipoles come from the stress less the perfect supercell's, averaged over the defect's own symmetry. Charged formation energies have Kumagai and Oba's correction, with r²SCAN's static permittivity and its slope in the strain. Their dipoles take the band edge's own slope, in place of the program's estimated offset.", "known_error": "Against measurements, and as a share of their mean size, HSE06 missed the volumes of 12 dopants in Si, Ge, GaAs and diamond by 20% on average, the pressure shifts of 16 levels in Si, Ge, GaAs and InP by 19%, and the traceless dipoles of 6 defects in Si and diamond by 26%, with every clear sign right. Most of those levels' shifts are largely the band's own. No other host was checked, and so no oxide or nitride.", "definitions": "Strain and stress are positive in tension. The conventional cell's a lies along x and its b in the plane of x and y, and tensors are listed as xx, yy, zz, yz, xz and xy. The elastic dipole is minus the formation energy's slope in the strain, with the atoms' chemical potentials fixed. The relaxation volume is that energy's slope in the pressure, where 1 Å³ is 6.24 meV/GPa. It's the crystal's change of volume at a fixed number of sites. An atom's listed neighbours are only its nearest, and may leave out bonds that are over about a tenth longer. So these volumes and the series leave out the new site that a vacancy's atom may take elsewhere, which its formation volume and enthalpy would include. A charged defect's values depend on where its electrons go, and have the Fermi level tied to the valence band's top unless they name the conduction band. Where a strain splits either edge, dipoles and slopes take its mean, while the series takes the highest valence state and the lowest conduction one. Under biaxial strain the crystal is a film on the named plane with a free face, and under uniaxial stress a bar along the named direction with free sides, both by linear elasticity. The values hold only for the printed form and its copies under the host's symmetry. Any form on an unlike site or along an unlike bond wasn't strained, though it can lie close in energy and have slopes of the other sign.", "notes": ["By the search it can also take the charge -4, -3, -2 and -1, at which it wasn't strained.", "All the methods share a supercell and k-point that needn't have the host's symmetry. Where an unpaired electron has nearly equal orbitals to choose from, that can pick one or turn the dipole."], "host_crystal": {"space_group": "Pca2_1", "a_b_c_Å": {"HSE06": [5.245, 5.034, 5.061], "DD-r²SCAN": [5.226, 5.017, 5.043], "r²SCAN": [5.246, 5.03, 5.059]}, "volume_per_atom_Å3": {"HSE06": 11.14, "DD-r²SCAN": 11.02, "r²SCAN": 11.12}, "bulk_modulus_GPa": {"HSE06": 222, "DD-r²SCAN": 235, "r²SCAN": 223}, "elastic_constants_in_HSE06_GPa": {"C11": 384, "C12": 146, "C13": 108, "C22": 425, "C23": 134, "C33": 416, "C44": 100, "C55": 93, "C66": 137}, "band_gap_eV": {"HSE06": 6.09, "DD-r²SCAN": 6.9, "r²SCAN": 4.94}, "gap_under_pressure_meV_per_GPa": {"HSE06": 8.8, "DD-r²SCAN": 11.3, "r²SCAN": 11.1}, "dipole_to_add_per_unit_charge_for_the_conduction_band_in_HSE06_eV": [-0.1, 2.9, 3.4, 0.0, 0.0, 0.0]}, "states": [{"charge": 2, "net_spin_μB": 0, "structure_in_HSE06": {"point_group_within_0.1_Å": "1", "in_words": "One Si has 4 O at 1.66 to 1.70 Å, and lies 0.31 Å from a site of Hf, which in the perfect crystal has 7 neighbours at a mean 2.15 Å. One O lies between the sites, with 1 Si at 1.67 Å and 1 Hf at 2.17 Å. A site of O, which in the perfect crystal has 4 neighbours at a mean 2.18 Å, is empty, with 3 Hf at 2.21 to 2.37 Å and 1 Si at 2.45 Å from its middle. A site of O, which in the perfect crystal has 3 neighbours at a mean 2.10 Å, is empty, with 2 Hf at 2.17 to 2.25 Å and 1 Si at 2.22 Å from its middle. The host's other largest moves are O by 0.37 Å, O by 0.36 Å and O by 0.33 Å.", "nearest_atoms_Å": ["Si -1.04 0.37 0.85", "O 0.06 -0.27 -0.23", "O -1.74 1.63 0.03", "O -0.29 1.17 2.12", "O -2.07 -0.70 1.69", "Hf 1.39 0.13 -1.89", "Hf -1.36 -2.23 -1.87", "Hf 1.79 3.00 0.79", "Hf 1.76 -2.25 0.79", "O 3.17 1.70 -0.13"]}, "Bader_charges_and_volumes_in_HSE06": "Si +3.29 e and 3.0 Å³; O -1.58 e and 15.4 Å³; the perfect host's Hf +2.78 e and 9.7 Å³; the perfect host's O -1.39 e and 11.9 Å³", "elastic_dipole_eV": {"HSE06": [1.0, -7.4, -3.7, 4.1, 6.0, -2.2], "DD-r²SCAN": [-0.5, -8.5, -4.2, 3.9, 5.9, -2.1], "r²SCAN": [0.4, -7.4, -4.0, 3.7, 5.6, -2.1]}, "relaxation_volume_Å3": {"HSE06": -2.2, "DD-r²SCAN": -2.8, "r²SCAN": -2.5}, "relaxation_volume_with_the_Fermi_level_at_the_conduction_band_Å3": {"HSE06": 0.6, "DD-r²SCAN": 0.8, "r²SCAN": 1.1}, "slopes_of_the_formation_energy": {"meV_per_%_of_biaxial_strain": {"(0 0 1)": {"HSE06": 43, "DD-r²SCAN": 64, "r²SCAN": 46}}, "meV_per_%_of_strain_under_uniaxial_stress": {"[1 0 0]": {"HSE06": -38, "DD-r²SCAN": -29, "r²SCAN": -33}}}}, {"charge": 1, "net_spin_μB": 1, "structure_in_HSE06": {"point_group_within_0.04_Å": "1", "in_words": "One Si has 5 O at 1.73 to 1.85 Å, and lies 0.25 Å from a site of Hf, which in the perfect crystal has 7 neighbours at a mean 2.15 Å. A site of O, which in the perfect crystal has 4 neighbours at a mean 2.18 Å, is empty, with 3 Hf at 2.13 to 2.20 Å and 1 Si at 2.48 Å from its middle. The host's other largest moves are O by 0.73 Å and O by 0.47 Å. The largest moments, in μB, are 0.31 on Hf, 0.23 on Hf and 0.18 on Hf.", "nearest_atoms_Å": ["Si 0.85 0.59 0.68", "O -0.10 1.83 -0.07", "O 1.19 -0.52 -0.65", "O 1.21 1.35 2.24", "O -0.46 -0.47 1.45", "O 2.39 1.37 0.02", "Hf -1.94 -1.95 0.56", "Hf -2.29 0.41 -1.97", "Hf 0.36 -1.97 -1.90"]}, "Bader_charges_and_volumes_in_HSE06": "Si +3.28 e and 2.9 Å³", "elastic_dipole_eV": {"HSE06": [-4.3, -16.2, -19.7, 4.1, 5.9, -0.3], "DD-r²SCAN": [-5.6, -17.0, -20.8, 4.4, 6.2, 0.0], "r²SCAN": [-5.0, -15.8, -20.0, 4.1, 5.9, 0.2]}, "relaxation_volume_Å3": {"HSE06": -9.4, "DD-r²SCAN": -9.8, "r²SCAN": -9.6}, "relaxation_volume_with_the_Fermi_level_at_the_conduction_band_Å3": {"HSE06": -8.0, "DD-r²SCAN": -8.0, "r²SCAN": -7.8}, "slopes_of_the_formation_energy": {"meV_per_%_of_biaxial_strain": {"(0 0 1)": {"HSE06": 90, "DD-r²SCAN": 101, "r²SCAN": 88}}, "meV_per_%_of_strain_under_uniaxial_stress": {"[1 0 0]": {"HSE06": -37, "DD-r²SCAN": -33, "r²SCAN": -33}}}}, {"charge": 0, "net_spin_μB": 0, "structure_in_HSE06": {"point_group_within_0.1_Å": "1", "in_words": "One Si has 3 O at 1.74 to 1.89 Å, and lies 0.55 Å from a site of Hf, which in the perfect crystal has 7 neighbours at a mean 2.15 Å. A site of O, which in the perfect crystal has 3 neighbours at a mean 2.10 Å, is empty, with 1 Si at 2.06 Å and 2 Hf at 2.26 Å from its middle.", "nearest_atoms_Å": ["Si 0.59 -0.68 0.50", "O 0.85 0.05 2.05", "O 2.03 -0.09 -0.33", "O 1.43 -2.15 1.33", "Hf -2.45 1.66 0.32", "Hf -0.01 1.70 -2.43"]}, "Bader_charges_and_volumes_in_HSE06": "Si +1.83 e and 14.0 Å³", "elastic_dipole_eV": {"HSE06": [3.2, -3.1, 3.5, 3.2, -0.5, 2.3], "DD-r²SCAN": [2.8, -3.8, 3.3, 3.6, -0.5, 2.4], "r²SCAN": [2.4, -3.6, 3.2, 3.2, -0.4, 2.2]}, "relaxation_volume_Å3": {"HSE06": 1.1, "DD-r²SCAN": 0.7, "r²SCAN": 0.7}, "slopes_of_the_formation_energy": {"meV_per_%_of_biaxial_strain": {"(0 0 1)": {"HSE06": 19, "DD-r²SCAN": 31, "r²SCAN": 31}}, "meV_per_%_of_strain_under_uniaxial_stress": {"[1 0 0]": {"HSE06": -36, "DD-r²SCAN": -33, "r²SCAN": -29}}}}], "levels": [{"transition": "(+2/+1)", "notes": ["These charges' lowest forms are different centres, on unlike sites, along unlike axes or with their parts exchanged. So this level and its shifts hold only if the defect can move from one to the other."], "above_the_valence_band_eV": {"HSE06": 4.09, "DD-r²SCAN": 4.45, "r²SCAN": 3.21}, "growth_of_its_distance_from_the_valence_band_meV_per_GPa": {"HSE06": -45, "DD-r²SCAN": -43, "r²SCAN": -45}, "growth_of_its_distance_from_the_conduction_band_meV_per_GPa": {"HSE06": 54, "DD-r²SCAN": 55, "r²SCAN": 56}}, {"transition": "(+1/0)", "notes": ["These charges' lowest forms are different centres, on unlike sites, along unlike axes or with their parts exchanged. So this level and its shifts hold only if the defect can move from one to the other."], "above_the_valence_band_eV": {"HSE06": 4.27, "DD-r²SCAN": 4.87, "r²SCAN": 3.56}, "growth_of_its_distance_from_the_valence_band_meV_per_GPa": {"HSE06": 65, "DD-r²SCAN": 65, "r²SCAN": 64}, "growth_of_its_distance_from_the_conduction_band_meV_per_GPa": {"HSE06": -57, "DD-r²SCAN": -54, "r²SCAN": -53}}], "agreement_of_the_methods": "Each of the defect's volumes and slopes has 3 methods. Of the 15 that aren't close to zero, they agree on every sign, and their range is a median 13% of the largest size. They agree on the order of the charges' volumes.", "series_in_HSE06": {"hydrostatic_pressure": {"volume_change_%": [-1.5, 0.0, 1.5], "pressure_GPa": [3.48, 0.0, -3.15], "band_gap_eV": [6.121, 6.085, 6.062], "charge_+2": {"change_in_formation_energy_meV": [-59, 0, 18], "the_same_at_the_conduction_band_meV": [12, 0, -29], "mean_distance_from_Si_to_its_4_nearest_O_Å": [1.68, 1.679, 1.677], "mean_distance_from_an_empty_site_of_O_to_its_neighbours_less_any_that_has_left_its_site_Å": [2.25, 2.268, 2.286]}, "charge_+1": {"change_in_formation_energy_meV": [-212, 0, 173], "the_same_at_the_conduction_band_meV": [-176, 0, 150], "mean_distance_from_Si_to_its_5_nearest_O_Å": [1.797, 1.795, 1.794], "mean_distance_from_an_empty_site_of_O_to_its_neighbours_Å": [2.237, 2.246, 2.255]}, "charge_0": {"change_in_formation_energy_meV": [8, 0, -36], "mean_distance_from_Si_to_its_3_nearest_O_Å": [1.796, 1.795, 1.794], "mean_distance_from_an_empty_site_of_O_to_its_neighbours_Å": [2.168, 2.192, 2.216]}, "(+2/+1)_between_different_centres_above_the_valence_band_eV": [3.94, 4.093, 4.248], "(+1/0)_between_different_centres_above_the_valence_band_eV": [4.491, 4.271, 4.062], "notes": ["At +1.5%, the two levels of the charge +1 are in reverse order, so these forms give it no stable range there, though another of its centres might."]}, "biaxial_strain_on_(0 0 1)": {"strain_%": [-2.0, -1.0, 0.0, 1.0, 2.0], "stress_GPa": [-10.51, -5.04, 0.0, 4.52, 8.34], "volume_change_per_unit_strain": 1.42, "band_gap_eV": [6.093, 6.098, 6.085, 6.081, 6.102], "rise_of_the_valence_top_beyond_its_mean_slope_meV": [17, -2, 0, -3, -18], "charge_+2": {"change_in_formation_energy_meV": [-180, -77, 0, -5, -105], "the_same_at_the_conduction_band_meV": [-164, -52, 0, -14, -72], "mean_distance_from_Si_to_its_4_nearest_O_Å": [1.683, 1.682, 1.679, 1.675, 1.671], "mean_distance_from_an_empty_site_of_O_to_its_neighbours_less_any_that_has_left_its_site_Å": [2.231, 2.249, 2.268, 2.288, 2.306]}, "charge_+1": {"change_in_formation_energy_meV": [-272, -121, 0, 56, 44], "the_same_at_the_conduction_band_meV": [-265, -108, 0, 52, 61], "mean_distance_from_Si_to_its_5_nearest_O_Å": [1.8, 1.8, 1.795, 1.792, 1.792], "mean_distance_from_an_empty_site_of_O_to_its_neighbours_Å": [2.228, 2.238, 2.246, 2.254, 2.264]}, "charge_0": {"change_in_formation_energy_meV": [-178, -50, 0, -7, -62], "mean_distance_from_Si_to_its_3_nearest_O_Å": [1.807, 1.797, 1.795, 1.793, 1.788], "mean_distance_from_an_empty_site_of_O_to_its_neighbours_Å": [2.142, 2.169, 2.192, 2.214, 2.232]}, "(+2/+1)_between_different_centres_above_the_valence_band_eV": [4.0, 4.049, 4.093, 4.154, 4.242], "(+1/0)_between_different_centres_above_the_valence_band_eV": [4.366, 4.342, 4.271, 4.208, 4.165], "notes": ["At +2%, the two levels of the charge +1 are in reverse order, so these forms give it no stable range there, though another of its centres might."]}, "uniaxial_stress_along_[1 0 0]": {"strain_%": [-1.0, 0.0, 1.0], "stress_GPa": [-3.36, 0.0, 3.11], "volume_change_per_unit_strain": 0.54, "band_gap_eV": [6.071, 6.085, 6.102], "charge_+2": {"change_in_formation_energy_meV": [25, 0, -54], "the_same_at_the_conduction_band_meV": [-4, 0, -21], "mean_distance_from_Si_to_its_4_nearest_O_Å": [1.68, 1.679, 1.677], "mean_distance_from_an_empty_site_of_O_to_its_neighbours_less_any_that_has_left_its_site_Å": [2.261, 2.268, 2.274]}, "charge_+1": {"change_in_formation_energy_meV": [25, 0, -51], "the_same_at_the_conduction_band_meV": [11, 0, -34], "mean_distance_from_Si_to_its_5_nearest_O_Å": [1.797, 1.795, 1.794], "mean_distance_from_an_empty_site_of_O_to_its_neighbours_Å": [2.242, 2.246, 2.25]}, "charge_0": {"change_in_formation_energy_meV": [28, 0, -43], "mean_distance_from_Si_to_its_3_nearest_O_Å": [1.797, 1.795, 1.792], "mean_distance_from_an_empty_site_of_O_to_its_neighbours_Å": [2.18, 2.192, 2.204]}, "(+2/+1)_between_different_centres_above_the_valence_band_eV": [4.093, 4.093, 4.096], "(+1/0)_between_different_centres_above_the_valence_band_eV": [4.274, 4.271, 4.28]}}, "run_times": ["HSE06 relaxation and search for lower states of the perfect supercell, in the DFT code (144 atoms): 43 s on one H200.", "HSE06 relaxation and search for lower states, in the DFT code, 3 runs (143 atoms): 43 to 49 s each on one H200.", "HSE06 relaxations and searches for lower states under strain of the perfect supercell, in the DFT code, 3 runs (144 atoms): 71 to 142 s each on one H200.", "HSE06 relaxations and searches for lower states under strain, in the DFT code, 3 runs (143 atoms): 227 to 289 s each on one H200.", "DD-r²SCAN relaxation and search for lower states of the perfect supercell, in the DFT code (144 atoms): 57 s on one H100.", "DD-r²SCAN relaxation and search for lower states, in the DFT code, 3 runs (143 atoms): 56 to 76 s each on one H200.", "r²SCAN relaxation and search for lower states of the perfect supercell, in the DFT code (144 atoms): 171 s on 16 vCPUs (AMD EPYC).", "r²SCAN relaxation and search for lower states, in the DFT code, 3 runs (143 atoms): 151 to 598 s each on 16 vCPUs (AMD EPYC, Intel Xeon)."]}